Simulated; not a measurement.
{"property": "energy of slip along a plane", "host": "HfSi2", "host_structure": "C49", "slip": "slip by [0 0 1] on (0 1 0)", "series": ["The slip by [0 0 1] on (0 1 0) in C49 crystals", "Slip in C49 HfSi2"], "definition": "It's the generalised stacking-fault energy: the excess over the perfect crystal, for each unit of area, as the crystal above a plane slips on that below. Its highest value is the unstable fault energy, and isn't a dislocation's Peierls barrier. On the straight path the atoms and the cell relax only along the normal. Its second half mirrors its first. On the free path they also relax sideways, at right angles to the vector. No atom relaxes along the vector, and the plane keeps its smallest cell, so a lower route may exist. This slip was chosen for its wide gap and short vector, and needn't be one that the crystal uses. Where the plane has unlike gaps between its layers of atoms, the curve is for one of them, which the structure shows.", "method": "r²SCAN, with plane waves and PAW, in a leaning periodic cell of 18 atoms with no vacuum, and one slip plane in its 22 Å. The learned potential PET-MAD mapped 143 shifts, up to 1.3 Å to either side of the straight path, in each of 3 gaps between atomic planes, and chose the gap. Its lowest route gave the free path's starts. The plane waves faded out smoothly about a cutoff of 330 eV, with Gaussian smearing of 0.2 eV, and energies are taken to zero width. It was relaxed on 9×9×1 (generalised) k-points, and its energy is on 15×15×2 (generalised). The DFT code's search for lower electronic states ran on each final structure, and included magnetic ones. PBEsol, RPBE and LDA repeated the highest points as single points on r²SCAN's structures, at 300, 300 and 300 eV. The structures were scaled by 0.995 for PBEsol, 1.011 for RPBE and 0.988 for LDA, which brings the pure host to that functional's own volume. There is no spin–orbit coupling, and no vibration or temperature. Neighbours are listed out to 3.15 Å, or to 1.22 times the nearest one's distance if that is more.", "known_errors": "The energy of slip hasn't been checked against measurements. Cells half as long again moved six curves' tops by 0.3% on average. A search on a wider grid, with about four times the points, found no lower unbroken path for any of 20 curves drawn at random.", "geometry_r2SCAN": {"vector_in_the_printed_cells_ang": [-3.641, 0.0, 0.0], "its_length_ang": 3.641, "gap_between_the_atomic_planes_ang": 1.551}, "straight_path": {"highest_energy_mJ_per_m2": {"r2SCAN": 1970, "PBEsol": 2220, "RPBE": 1775, "LDA": 2308}, "agreement": "The methods agree on the sign. They span 533, or 26% of their mean size.", "its_share_of_the_vector": 0.4, "steepest_slope_r2SCAN_GPa": 25.47, "curve_r2SCAN": {"share_of_the_vector": [0.071, 0.143, 0.214, 0.286, 0.357, 0.4, 0.429, 0.5], "energy_mJ_per_m2": [235, 792, 1442, 1873, 1962, 1970, 1969, 1966], "restoring_stress_GPa": [16.92, 24.47, 23.96, 6.6, 1.2, 0.15, -0.08, 0.0], "expansion_along_the_normal_ang": [0.02, 0.09, 0.25, 0.78, 1.06, 1.17, 1.22, 1.27], "shortest_distance_across_the_plane_ang": ["Si–Si 2.26", "Si–Si 2.23", "Si–Si 2.24", "Si–Si 2.33", "Si–Si 2.34", "Si–Si 2.34", "Si–Si 2.33", "Si–Si 2.33"]}, "at_the_highest_point_r2SCAN": {"on_the_coarser_mesh_mJ_per_m2": 1986, "nearest_inequivalent_atoms": [{"element": "Si", "height_ang": -4.19, "neighbours_ang": "4 Si at 2.580, 2 Hf at 2.772, 2 Hf at 2.819", "bader_charge_e": -0.57}, {"element": "Hf", "height_ang": -2.11, "neighbours_ang": "4 Si at 2.750, 2 Si at 2.772, 2 Si at 2.778", "bader_charge_e": 1.51}, {"element": "Si", "height_ang": -1.15, "neighbours_ang": "1 Si at 2.337, 4 Hf at 2.750", "bader_charge_e": -0.93}], "cell_ang": [[3.641, 0.0, 0.0], [0.0, 3.657, 0.0], [-1.456, -1.828, 23.059]], "atoms_ang": ["Si 0.910 0.000 0.330", "Hf 2.731 1.828 1.063", "Si 2.731 0.000 3.201", "Si 0.910 1.828 3.216", "Hf 0.910 0.000 5.300", "Si 2.731 1.828 6.252", "Si -0.546 1.828 8.561", "Hf 1.274 0.000 9.513", "Si 1.274 1.828 11.597", "Si -0.546 0.000 11.611", "Hf -0.546 1.828 13.749", "Si 1.274 0.000 14.483", "Si -0.546 0.000 16.040", "Hf 1.274 1.828 16.828", "Si 1.274 0.000 18.932", "Si -0.546 1.828 18.941", "Hf -0.546 0.000 21.044", "Si 1.274 1.828 21.832"]}}, "free_path": "It leapt 1.1 Å sideways between two points, past a ridge that wasn't calculated, so it gives no barrier.", "perfect_crystal_r2SCAN": {"space_group": "Cmcm (63)", "unstrained_cell_to_which_the_indices_refer": {"a_ang": 3.657, "b_ang": 14.592, "c_ang": 3.641, "alpha": 90.0, "beta": 90.0, "gamma": 90.0}, "bulk_modulus_at_fixed_shape_and_sites_GPa": 142, "atoms": [{"element": "Si", "neighbours_ang": "2 Si at 2.392, 4 Hf at 2.692, 2 Hf at 2.953", "bader_charge_e": -0.89}, {"element": "Hf", "neighbours_ang": "4 Si at 2.692, 4 Si at 2.785, 2 Si at 2.953", "bader_charge_e": 1.46}]}, "run_times": ["r²SCAN relaxation of the perfect crystal, in the DFT code (6 atoms): 88 s on 8 vCPUs (AMD EPYC).", "a search of paths of slip on the learned potential PET-MAD (12 atoms): 50 s on 16 vCPUs (AMD EPYC).", "r²SCAN single points of the perfect crystal, in the DFT code (18 atoms): 112 s on 8 vCPUs (AMD EPYC).", "r²SCAN relaxations and single points along a slip, in the DFT code, 4 runs (18 atoms): 87 to 2,176 s each on 16 vCPUs (AMD EPYC).", "PBEsol search for the perfect crystal's volume, in the DFT code (6 atoms): 27 s on 8 vCPUs (AMD EPYC).", "PBEsol single points on r²SCAN's structures, in the DFT code (18 atoms): 102 s on 16 vCPUs (AMD EPYC).", "RPBE search for the perfect crystal's volume, in the DFT code (6 atoms): 34 s on 8 vCPUs (AMD EPYC).", "RPBE single points on r²SCAN's structures, in the DFT code (18 atoms): 100 s on 16 vCPUs (AMD EPYC).", "LDA search for the perfect crystal's volume, in the DFT code (6 atoms): 23 s on 8 vCPUs (AMD EPYC).", "LDA single points on r²SCAN's structures, in the DFT code (18 atoms): 90 s on 16 vCPUs (AMD EPYC)."]}